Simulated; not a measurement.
{"material": "Fm-3m Cu(110) on R-3c AlF₃(01-12)", "family": "metals on semiconductors and insulators", "design": {"substrate": "AlF3", "film": "Cu", "fit": 1}, "method": "One abrupt interface between two stoichiometric slabs in vacuum, at 0 K, with the film strained to the substrate. Indices are on the axes of each space group's standard setting. Each crystal was relaxed beforehand in r²SCAN+rVV10 in VASP. The learned potential PET-MAD ranked its faces and endings, and with D3 chose the arrangement, and but for magnetic metals and some other magnets set the film's thinning and inner displacements and each slab's far face, which DFT holds as they are. r²SCAN+rVV10 in our DFT code (PAW, 480 eV, dipole correction) relaxed up to 6 Å on each side of the interface, and the same atoms of each slab alone, for up to three pairs of endings. The values are those of the pair with the highest work of separation less the cost of its two cuts, which is the potential's less what the bare slabs gain in DFT. Band edges are those of the unstrained bulk crystals in HSE06, plus any spin–orbit shift from r²SCAN in VASP, lined up by the atoms' potentials in each slab's middle, and followed to the interface along any field there.", "check_against_measurements": {"summary": "The barriers were compared with published measurements on 249 pairs, whatever face was measured and with a pair's two barriers related by its measured gap, and were 0.45 eV off for electrons and 0.53 for holes (root mean square), with the largest misses on wide gaps. Their differences between two substrates under one metal beat predicting none, though for electrons only narrowly without the gaps of over 5 eV, but those between two metals on one substrate didn't: they were 0.44 eV off against 0.38, though 70% of those measured at 0.2 eV or more had the right sign. The works were compared with those of 62 pairs, mostly from liquid drops on ceramics or glass and then raised by 28% (the median by which the solid metals' calculated surface energies exceed their liquids' measured surface tensions), and were 0.76 J/m² too high on average, most of all on nitrides, SiC and diamond, and their differences were worse than predicting none (1.04 against 0.54 J/m²). The dipole is unchecked. Where two metals' barriers were calculated to differ by 0.65 eV or more, the measured difference was typically a third of that, so a ranking of metals is the calculation's, and may not hold in real contacts. The 25 electron barriers that were calculated at 0.6 eV or less, with 1.5 eV or more for holes, were 0.5 eV too low on average. About a fifth of the library was added after this comparison: most of its magnets, ordered alloys and semimetals, every crystal of over 24 atoms, and those with Pr, Nd or a noble gas. Eleven electron barriers with those metals, seven of them Cr's, were then 0.77 eV off, or 0.43 without Cr on BN, which was 2.2 eV too low. Three more were stopped unfinished.", "properties": {"electron barrier": {"bar": "missed, with an error in a change of substrate of 0.63 eV, against a bar of 0.40 and 1.31 for predicting no change", "least_change_taken_as_resolved": "0.65 eV"}, "hole barrier": {"bar": "missed, with an error in a change of substrate of 0.80 eV, against a bar of 0.40 and 1.71 for predicting no change", "least_change_taken_as_resolved": "0.8 eV"}}, "failed": {"a barrier's change between two metals on one substrate": "an error of 0.44 eV, against a bar of 0.40 and 0.38 for predicting no change", "work of separation": "an error in a change of 1.04 J/m², against a bar of 0.45 and 0.54 for predicting no change"}}, "known_limit": "Against measurements of liquid metals on crystals with a gap, this method's works of separation did worse than predicting no change. They are those of ideal, clean faces, and can be many times the measured ones, above all on diamond, SiC and nitrides. Our DFT code often warns that a k-mesh, which is shifted off Γ, lacks the crystal's symmetry. For 107 bulk crystals with that warning, the HSE06 gaps were within 0.1 eV of VASP's. Its effect on the slabs is untested.", "warnings": ["Nothing tests how far the two crystals would react in time, or whether this interface could be grown. Other faces, endings or oxygen contents can give very different values."], "caution": "Some of these results are doubtful; see the notes after them.", "substrate": {"formula": "AlF3", "space_group": "R-3c", "lattice_lengths_A": [4.795, 4.795, 12.48], "face": "(01-12)", "cells_in_the_ending": 1, "outer_planes_before_relaxing": "F, F₂ at 1.4 Å, Al₂ at 1.7 Å, F₂ at 2.1 Å (the cut goes through a plane of F₂, and leaves it partly filled, with F)", "on_the_relaxed_bare_face": "each element's outermost atom lies at a depth of 0.0 Å for F and 1.6 Å for Al", "hse06_gap_eV": 10.75, "r2scan_rvv10_gap_without_spin_orbit_coupling_eV": 9.22, "spin_orbit_coupling_included": false, "bare_ionisation_energy_eV": 13.55, "bare_electron_affinity_eV": 2.81}, "film": {"formula": "Cu", "space_group": "Fm-3m", "lattice_lengths_A": [3.569, 3.569, 3.569], "face": "(110)", "cells_in_the_ending": 1, "outer_planes_before_relaxing": "Cu, Cu at 1.3 Å, Cu at 2.5 Å", "note": "The lattice lengths are the unstrained crystal's, and the bare levels the strained film's.", "bare_work_function_eV": 4.57}, "fit": "8 cells of Cu(110) on 3 of AlF₃(01-12), with [1-10] along [01-1-1], in 71.9 Å² and 224 atoms; the film is strained by +0.8% and −1.0% in the plane and +0.1% along its normal", "values": {"electron_barrier_eV": 2.01, "hole_barrier_eV": 8.74, "work_of_separation_J_per_m2": 0.42, "shortest_distance_across_A": 2.04, "interface_dipole_eV": -0.24}, "standard_errors": {}, "definitions": {"electron_barrier_eV": "The substrate's conduction edge less the Fermi level.", "hole_barrier_eV": "The Fermi level less the substrate's valence edge.", "work_of_separation_J_per_m2": "The energy to part the interface into two relaxed slabs, with the film still strained.", "shortest_distance_across_A": "The shortest distance between an atom of the substrate and one of the film.", "interface_dipole_eV": "How far joining raises the film's levels against the substrate's, from where a common vacuum level puts them."}, "search": ["the learned potential PET-MAD, with D3's dispersion, relaxed 32 placings, and has a work of separation of 0.70 J/m² for this one", "AlF₃ ends, before relaxing and in one cell of its face, in F, F₂ at 1.4 Å, Al₂ at 1.7 Å, F₂ at 2.1 Å (the cut goes through a plane of F₂, and leaves it partly filled, with F)"], "other_endings": [], "bonding": "shortest distance across 2.04 Å (Cu–F, the film's atom first); contacts within 1.17 times their covalent radii and 0.7 Å of both atoms' shortest: Cu–F 4.2 per nm² at 2.04–2.16 Å", "structure": {"cell_A": [[0.0, 4.997, 0.0], [-14.385, 0.0, 0.0], [0.0, 0.0, 48.0]], "symbols": "F F F Al Al F F F F F F Al Al F F F F F F Al Al F F F F F F Al Al F F F F F F Al Al F F F F F F Al Al F F F F F F Al Al F F F F F F Al Al F F F F F F Al Al F F F F F F Al Al F F F F F F Al Al F F F F F F Al Al F F F F F F Al Al F F F F F F Al Al F F F F F F Al Al F F F F F F Al Al F F F F F F Al Al F F F F F F Al Al F F F Cu Cu Cu Cu Cu Cu Cu Cu Cu Cu Cu Cu Cu Cu Cu Cu Cu Cu Cu Cu Cu Cu Cu Cu Cu Cu Cu Cu Cu Cu Cu Cu Cu Cu Cu Cu Cu Cu Cu Cu Cu Cu Cu Cu Cu Cu Cu Cu Cu Cu Cu Cu Cu Cu Cu Cu Cu Cu Cu Cu Cu Cu Cu Cu Cu Cu Cu Cu Cu Cu Cu Cu Cu Cu Cu Cu Cu Cu Cu Cu", "substrate_atoms": 144, "positions_from_the_learned_potential_A": [[-5.28, 1.12, 7.09], [-8.07, 2.05, 8.48], [-8.48, 4.5, 8.42], [-4.76, 0.99, 8.68], [-7.2, 3.46, 9.03], [-6.16, 4.88, 9.14], [-5.74, 2.48, 9.19], [-7.74, 3.39, 10.67], [-9.12, 0.88, 10.53], [-5.76, 4.3, 11.97], [-6.24, 1.81, 11.97], [-7.19, 3.29, 12.37], [-4.79, 0.79, 12.29], [-8.63, 2.27, 12.69], [-8.15, 4.77, 12.69], [-5.28, 0.69, 14.07], [-6.71, 3.19, 14.07], [-8.15, 1.61, 15.45], [-8.63, 4.11, 15.45], [-4.8, 0.59, 15.79], [-7.19, 3.09, 15.79], [-6.24, 4.57, 16.14], [-5.75, 2.07, 16.14], [-7.68, 2.99, 17.52], [-9.11, 0.49, 17.52], [-5.75, 3.91, 18.9], [-6.24, 1.41, 18.9], [-7.19, 2.89, 19.25], [-4.8, 0.4, 19.25], [-8.63, 1.88, 19.6], [-8.15, 4.38, 19.6], [-5.28, 0.3, 20.98], [-6.71, 2.8, 20.98], [-8.12, 1.21, 22.37], [-8.63, 3.68, 22.39], [-4.79, 0.19, 22.66], [-7.17, 2.69, 22.71], [-6.22, 4.17, 23.1], [-5.73, 1.67, 23.1], [-7.61, 2.58, 24.55], [-9.0, 0.09, 24.37], [-5.79, 3.57, 26.08], [-6.22, 0.99, 26.05], [-7.26, 2.49, 26.33], [-9.6, 5.0, 25.97], [-8.75, 1.43, 26.55], [-8.31, 3.99, 26.62], [-6.95, 2.4, 28.01], [-0.48, 1.12, 7.09], [-3.28, 2.05, 8.48], [-3.69, 4.5, 8.42], [-14.35, 0.99, 8.68], [-2.4, 3.46, 9.03], [-1.37, 4.88, 9.14], [-0.94, 2.48, 9.19], [-2.94, 3.39, 10.67], [-4.33, 0.88, 10.53], [-0.96, 4.3, 11.97], [-1.44, 1.81, 11.97], [-2.39, 3.29, 12.37], [-14.38, 0.79, 12.29], [-3.84, 2.27, 12.69], [-3.35, 4.77, 12.69], [-0.48, 0.69, 14.07], [-1.91, 3.19, 14.07], [-3.35, 1.61, 15.45], [-3.84, 4.11, 15.45], [-0.0, 0.59, 15.79], [-2.4, 3.09, 15.79], [-1.44, 4.57, 16.14], [-0.96, 2.07, 16.14], [-2.88, 2.99, 17.52], [-4.31, 0.49, 17.52], [-0.96, 3.91, 18.9], [-1.44, 1.41, 18.9], [-2.4, 2.89, 19.25], [-0.0, 0.4, 19.25], [-3.84, 1.88, 19.6], [-3.35, 4.38, 19.6], [-0.48, 0.3, 20.98], [-1.91, 2.8, 20.98], [-3.33, 1.2, 22.4], [-3.82, 3.69, 22.41], [-14.37, 0.19, 22.65], [-2.37, 2.69, 22.72], [-1.41, 4.17, 23.11], [-0.93, 1.66, 23.1], [-2.85, 2.58, 24.53], [-4.29, 0.08, 24.43], [-0.95, 3.56, 25.88], [-1.42, 0.96, 25.89], [-2.38, 2.48, 26.28], [-4.75, 0.0, 26.09], [-3.85, 1.42, 26.64], [-3.42, 3.97, 26.64], [-1.81, 2.4, 27.9], [-10.07, 1.12, 7.09], [-12.87, 2.05, 8.48], [-13.28, 4.5, 8.42], [-9.56, 0.99, 8.68], [-11.99, 3.46, 9.03], [-10.96, 4.88, 9.14], [-10.54, 2.48, 9.19], [-12.53, 3.39, 10.67], [-13.92, 0.88, 10.53], [-10.55, 4.3, 11.97], [-11.03, 1.81, 11.97], [-11.98, 3.29, 12.37], [-9.58, 0.79, 12.29], [-13.43, 2.27, 12.69], [-12.94, 4.77, 12.69], [-10.07, 0.69, 14.07], [-11.5, 3.19, 14.07], [-12.94, 1.61, 15.45], [-13.43, 4.11, 15.45], [-9.59, 0.59, 15.79], [-11.99, 3.09, 15.79], [-11.03, 4.57, 16.14], [-10.55, 2.07, 16.14], [-12.47, 2.99, 17.52], [-13.9, 0.49, 17.52], [-10.55, 3.91, 18.9], [-11.03, 1.41, 18.9], [-11.99, 2.89, 19.25], [-9.59, 0.4, 19.25], [-13.43, 1.88, 19.6], [-12.94, 4.38, 19.6], [-10.07, 0.3, 20.98], [-11.5, 2.8, 20.98], [-12.91, 1.2, 22.35], [-13.42, 3.69, 22.37], [-9.58, 0.19, 22.65], [-11.97, 2.68, 22.7], [-11.01, 4.16, 23.1], [-10.53, 1.66, 23.11], [-12.49, 2.58, 24.5], [-13.78, 0.1, 24.38], [-10.6, 3.55, 25.85], [-11.08, 0.95, 25.85], [-12.03, 2.48, 26.24], [-14.33, 4.99, 26.01], [-13.48, 1.41, 26.62], [-13.04, 3.96, 26.64], [-11.43, 2.37, 27.85], [-13.49, 3.68, 40.91], [-0.9, 2.43, 39.77], [-13.49, 3.68, 38.48], [-0.9, 2.43, 37.24], [-13.49, 3.68, 36.0], [-0.9, 2.43, 34.74], [-13.49, 3.68, 33.5], [-0.91, 2.43, 32.22], [-13.5, 3.67, 30.96], [-0.93, 2.43, 29.77], [-9.89, 3.68, 40.91], [-11.69, 2.43, 39.77], [-9.89, 3.68, 38.48], [-11.69, 2.43, 37.24], [-9.89, 3.68, 36.0], [-11.69, 2.43, 34.74], [-9.9, 3.68, 33.51], [-11.69, 2.43, 32.24], [-9.87, 3.67, 30.99], [-11.69, 2.43, 29.83], [-6.3, 3.68, 40.91], [-8.09, 2.43, 39.77], [-6.3, 3.68, 38.48], [-8.09, 2.43, 37.24], [-6.3, 3.68, 36.0], [-8.1, 2.43, 34.74], [-6.29, 3.68, 33.53], [-8.09, 2.43, 32.25], [-6.28, 3.68, 31.03], [-8.05, 2.42, 29.8], [-2.7, 3.68, 40.91], [-4.5, 2.43, 39.77], [-2.7, 3.68, 38.48], [-4.5, 2.43, 37.24], [-2.7, 3.68, 36.0], [-4.49, 2.43, 34.76], [-2.69, 3.68, 33.52], [-4.49, 2.43, 32.29], [-2.71, 3.68, 30.98], [-4.52, 2.43, 29.85], [-13.49, 1.18, 40.91], [-0.9, 4.93, 39.77], [-13.49, 1.18, 38.48], [-0.9, 4.93, 37.24], [-13.49, 1.18, 36.0], [-0.9, 4.93, 34.76], [-13.49, 1.18, 33.51], [-0.9, 4.93, 32.28], [-13.51, 1.18, 30.97], [-0.9, 4.92, 29.86], [-9.89, 1.18, 40.91], [-11.69, 4.93, 39.77], [-9.89, 1.18, 38.48], [-11.69, 4.93, 37.24], [-9.89, 1.18, 36.0], [-11.69, 4.93, 34.75], [-9.9, 1.18, 33.52], [-11.69, 4.93, 32.27], [-9.87, 1.18, 30.99], [-11.68, 4.93, 29.88], [-6.3, 1.18, 40.91], [-8.09, 4.93, 39.77], [-6.3, 1.18, 38.48], [-8.09, 4.93, 37.24], [-6.3, 1.18, 36.0], [-8.1, 4.93, 34.76], [-6.29, 1.18, 33.53], [-8.09, 4.93, 32.31], [-6.28, 1.17, 31.03], [-8.09, 4.92, 29.9], [-2.7, 1.18, 40.91], [-4.5, 4.93, 39.77], [-2.7, 1.18, 38.48], [-4.5, 4.93, 37.24], [-2.7, 1.18, 36.0], [-4.49, 4.93, 34.76], [-2.69, 1.18, 33.52], [-4.49, 4.93, 32.3], [-2.71, 1.17, 30.98], [-4.52, 4.92, 29.84]], "relaxed_positions_A": [[-5.28, 1.12, 7.09], [-8.07, 2.05, 8.48], [-8.48, 4.5, 8.42], [-4.76, 0.99, 8.68], [-7.2, 3.46, 9.03], [-6.16, 4.88, 9.14], [-5.74, 2.48, 9.19], [-7.74, 3.39, 10.67], [-9.12, 0.88, 10.53], [-5.76, 4.3, 11.97], [-6.24, 1.81, 11.97], [-7.19, 3.29, 12.37], [-4.79, 0.79, 12.29], [-8.63, 2.27, 12.69], [-8.15, 4.77, 12.69], [-5.28, 0.69, 14.07], [-6.71, 3.19, 14.07], [-8.15, 1.61, 15.45], [-8.63, 4.11, 15.45], [-4.8, 0.59, 15.79], [-7.19, 3.09, 15.79], [-6.24, 4.57, 16.14], [-5.75, 2.07, 16.14], [-7.68, 2.99, 17.52], [-9.11, 0.49, 17.52], [-5.75, 3.91, 18.9], [-6.24, 1.41, 18.9], [-7.19, 2.89, 19.25], [-4.8, 0.4, 19.25], [-8.63, 1.88, 19.6], [-8.15, 4.38, 19.6], [-5.28, 0.3, 20.98], [-6.71, 2.8, 20.98], [-8.14, 1.22, 22.36], [-8.63, 3.7, 22.35], [-4.79, 0.19, 22.71], [-7.19, 2.69, 22.74], [-6.24, 4.19, 23.07], [-5.74, 1.68, 23.07], [-7.63, 2.6, 24.5], [-9.03, 0.11, 24.36], [-5.8, 3.59, 26.01], [-6.24, 1.02, 25.96], [-7.24, 2.51, 26.32], [-9.6, 5.02, 26.01], [-8.74, 1.46, 26.51], [-8.29, 4.0, 26.57], [-6.89, 2.41, 27.97], [-0.48, 1.12, 7.09], [-3.28, 2.05, 8.48], [-3.69, 4.5, 8.42], [-14.35, 0.99, 8.68], [-2.4, 3.46, 9.03], [-1.37, 4.88, 9.14], [-0.94, 2.48, 9.19], [-2.94, 3.39, 10.67], [-4.33, 0.88, 10.53], [-0.96, 4.3, 11.97], [-1.44, 1.81, 11.97], [-2.39, 3.29, 12.37], [-14.38, 0.79, 12.29], [-3.84, 2.27, 12.69], [-3.35, 4.77, 12.69], [-0.48, 0.69, 14.07], [-1.91, 3.19, 14.07], [-3.35, 1.61, 15.45], [-3.84, 4.11, 15.45], [0.0, 0.59, 15.79], [-2.4, 3.09, 15.79], [-1.44, 4.57, 16.14], [-0.96, 2.07, 16.14], [-2.88, 2.99, 17.52], [-4.31, 0.49, 17.52], [-0.96, 3.91, 18.9], [-1.44, 1.41, 18.9], [-2.4, 2.89, 19.25], [0.0, 0.4, 19.25], [-3.84, 1.88, 19.6], [-3.35, 4.38, 19.6], [-0.48, 0.3, 20.98], [-1.91, 2.8, 20.98], [-3.35, 1.21, 22.39], [-3.83, 3.71, 22.38], [-14.37, 0.2, 22.69], [-2.38, 2.7, 22.74], [-1.42, 4.18, 23.07], [-0.94, 1.67, 23.07], [-2.84, 2.59, 24.49], [-4.33, 0.09, 24.44], [-0.95, 3.57, 25.84], [-1.42, 0.99, 25.85], [-2.38, 2.5, 26.28], [-4.77, 0.03, 26.16], [-3.85, 1.47, 26.56], [-3.4, 3.99, 26.56], [-1.83, 2.4, 27.87], [-10.07, 1.12, 7.09], [-12.87, 2.05, 8.48], [-13.28, 4.5, 8.42], [-9.56, 0.99, 8.68], [-11.99, 3.46, 9.03], [-10.96, 4.88, 9.14], [-10.54, 2.48, 9.19], [-12.53, 3.39, 10.67], [-13.92, 0.88, 10.53], [-10.55, 4.3, 11.97], [-11.03, 1.81, 11.97], [-11.98, 3.29, 12.37], [-9.58, 0.79, 12.29], [-13.43, 2.27, 12.69], [-12.94, 4.77, 12.69], [-10.07, 0.69, 14.07], [-11.5, 3.19, 14.07], [-12.94, 1.61, 15.45], [-13.43, 4.11, 15.45], [-9.59, 0.59, 15.79], [-11.99, 3.09, 15.79], [-11.03, 4.57, 16.14], [-10.55, 2.07, 16.14], [-12.47, 2.99, 17.52], [-13.9, 0.49, 17.52], [-10.55, 3.91, 18.9], [-11.03, 1.41, 18.9], [-11.99, 2.89, 19.25], [-9.59, 0.4, 19.25], [-13.43, 1.88, 19.6], [-12.94, 4.38, 19.6], [-10.07, 0.3, 20.98], [-11.5, 2.8, 20.98], [-12.93, 1.21, 22.34], [-13.42, 3.71, 22.34], [-9.58, 0.2, 22.68], [-11.98, 2.69, 22.73], [-11.02, 4.18, 23.06], [-10.53, 1.68, 23.07], [-12.47, 2.6, 24.47], [-13.83, 0.1, 24.39], [-10.6, 3.58, 25.79], [-11.06, 0.98, 25.77], [-12.0, 2.5, 26.24], [-14.35, 5.01, 26.07], [-13.46, 1.45, 26.57], [-13.02, 3.98, 26.58], [-11.37, 2.37, 27.8], [-13.49, 3.67, 40.91], [-0.91, 2.42, 39.78], [-13.49, 3.67, 38.48], [-0.9, 2.42, 37.25], [-13.49, 3.67, 36.01], [-0.9, 2.42, 34.73], [-13.5, 3.67, 33.48], [-0.92, 2.42, 32.21], [-13.5, 3.67, 30.94], [-0.89, 2.42, 29.76], [-9.9, 3.67, 40.91], [-11.7, 2.42, 39.78], [-9.9, 3.67, 38.48], [-11.69, 2.42, 37.25], [-9.9, 3.67, 36.01], [-11.7, 2.42, 34.74], [-9.9, 3.67, 33.49], [-11.69, 2.42, 32.23], [-9.88, 3.67, 30.94], [-11.7, 2.42, 29.82], [-6.3, 3.67, 40.91], [-8.1, 2.42, 39.78], [-6.3, 3.67, 38.48], [-8.1, 2.42, 37.25], [-6.3, 3.67, 36.01], [-8.1, 2.42, 34.74], [-6.29, 3.67, 33.49], [-8.09, 2.42, 32.23], [-6.29, 3.68, 30.96], [-8.08, 2.42, 29.77], [-2.7, 3.67, 40.91], [-4.5, 2.42, 39.78], [-2.7, 3.67, 38.48], [-4.5, 2.42, 37.25], [-2.7, 3.67, 36.01], [-4.5, 2.42, 34.75], [-2.7, 3.67, 33.49], [-4.49, 2.42, 32.24], [-2.72, 3.68, 30.93], [-4.52, 2.42, 29.78], [-13.49, 1.17, 40.91], [-0.91, 4.92, 39.78], [-13.49, 1.18, 38.48], [-0.9, 4.92, 37.25], [-13.49, 1.17, 36.01], [-0.91, 4.92, 34.74], [-13.5, 1.17, 33.48], [-0.92, 4.92, 32.24], [-13.5, 1.17, 30.94], [-0.88, 4.92, 29.81], [-9.9, 1.17, 40.91], [-11.7, 4.92, 39.78], [-9.9, 1.18, 38.48], [-11.69, 4.92, 37.25], [-9.9, 1.17, 36.01], [-11.7, 4.92, 34.74], [-9.9, 1.17, 33.49], [-11.7, 4.92, 32.25], [-9.88, 1.17, 30.94], [-11.68, 4.92, 29.84], [-6.3, 1.17, 40.91], [-8.1, 4.92, 39.78], [-6.3, 1.18, 38.48], [-8.1, 4.92, 37.25], [-6.3, 1.17, 36.01], [-8.1, 4.92, 34.75], [-6.29, 1.18, 33.49], [-8.09, 4.92, 32.26], [-6.29, 1.16, 30.96], [-8.1, 4.92, 29.84], [-2.7, 1.17, 40.91], [-4.5, 4.92, 39.78], [-2.7, 1.18, 38.48], [-4.5, 4.92, 37.25], [-2.7, 1.17, 36.01], [-4.5, 4.92, 34.75], [-2.7, 1.18, 33.49], [-4.49, 4.92, 32.25], [-2.72, 1.16, 30.93], [-4.53, 4.92, 29.76]], "largest_force_eV_per_A": 0.152}, "notes_on_the_results": {"warnings": ["AlF₃'s bare levels, and so the dipole, are those of its partly filled plane, and may be far from a real surface's. So may the line-up, where the crystals hardly bond."]}, "run_times": ["structure search with the learned potential PET-MAD and D3 (224 atoms): 1,035 s on 16 vCPUs (Intel Xeon).", "r²SCAN+rVV10 potentials and edges of a bulk crystal in our DFT code (8 atoms): 9 s on 16 vCPUs (AMD EPYC).", "HSE06 band edges of a bulk crystal in our DFT code (8 atoms): 10 s on 16 vCPUs (Intel Xeon).", "r²SCAN+rVV10 relaxation of a slab in our DFT code, 3 runs (80 to 224 atoms): 162 to 2,576 s each on 16 vCPUs (AMD EPYC).", "r²SCAN+rVV10 single point of a slab in our DFT code, 3 runs (80 to 224 atoms): 54 to 456 s each on 16 vCPUs (AMD EPYC)."]}